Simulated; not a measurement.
{"reaction": "MoCl4 + SiH4 → MoH(SiH3)Cl4", "what": "Oxidative addition in the gas: the metal inserts into the Si–H bond of SiH4.", "about": "One reaction of two uncharged molecules in the gas. The first is a precursor for atomic layer or chemical vapour deposition, a fragment of one or the product of its earlier exchanges, and the other a co-reactant, etchant, by-product or radical that it may meet. Such reactions run where doses overlap, and are only analogues of those on a surface. The reaction was listed by rule, so the same pair may react faster in another way, and its molecules may never have been made. Each is taken as a monomer, though some, such as BH3 and many of Al's, dimerise. Formulas show which atoms are joined, and no multiple bonds.", "method": {"program": "PySCF 2.15.1, in Gaussian basis sets with density fitting. Elements beyond Kr have scalar-relativistic core potentials, and lighter ones no relativity.", "search": "The learned potential OrbMol-v2 searched each molecule's shapes, conformers and spins. It sought the path from random guesses with the bonds half made, and by drawing the free molecules together, and followed each saddle down on both sides. Isomers of one complex are taken to interconvert freely.", "structures": "The lowest few forms of each molecule and the lowest path's saddles were relaxed in ωB97X-D3(BJ), in def2-TZVP with def2-SVP on C and H. So were that path's intermediates, and the reactants' complex and the deepest one where the potential binds them by over 34 kJ/mol, in one whole spin. That functional also gave the harmonic vibrations (by finite differences), the dipoles, the Mayer bond orders and the Hirshfeld charges, whose free atoms are spherical, spin-restricted Hartree–Fock ones.", "energies": "Single points on those structures in def2-TZVPD, with no counterpoise correction. ωB97M-V is the main method, and each molecule has the spin that is lowest in it. Open shells are unrestricted, and so is a singlet saddle, pair's complex or molecule with a partly filled d shell, where ωB97X-D3(BJ) finds that lower. Those states were tested for stability only in that functional, from which the others start. The d⁰ molecules of Cr, Ru and Os were tested too, unless a doubt says otherwise, but are taken as open shells only where all four functionals prefer that by 8 kJ/mol or more, since exact exchange favours it. Other singlet molecules are restricted and untested. r²SCAN has no exact exchange, and usually puts barriers too low. Spin–orbit coupling is left out, but for the levels of free O, OH and halogen atoms, which are from separate first-order PBE0 runs in our DFT code.", "CCSD(T)": "On restricted Hartree–Fock orbitals with a frozen core, in def2-TZVPP, plus MP2's change on going to def2-QZVPP. It isn't extrapolated to a complete basis. Transition metals' outer s and p shells, and the d shells of Ga to Br and In to I, are correlated in these valence bases with no counterpoise correction, which overbinds their saddles and complexes (by up to 26 kJ/mol, or 39%, in a few tests in MP2).", "thermal_terms": "Ideal gases at 1 bar, of rigid rotors with unscaled harmonic vibrations, each in one conformer. The entropy of modes under about 100 cm⁻¹ is damped by Grimme's formula. All the methods share these terms.", "rates": "Transition-state theory from the free reactants over each saddle, with Eckart's tunnelling. That is in series with their meeting, as hard spheres 5 Å across, and with the products' parting, by detailed balance with such a meeting (or for a single product, with its falling apart at kT/h). They're forward rates, in the limit of high pressure, with any complex in a steady state. An error of 10 kJ/mol changes one eightfold at 300 °C. The shared entropies' error can be tenfold too, and isn't in the spread."}, "known_errors": ["Against measurements on small molecules, ωB97M-V missed three of our five marks. Its reaction enthalpies are off by 7 kJ/mol on average (8%) in 27 cases with no transition metal, which passed, and by 20 (24%) in 14 with one, which missed. Its 16 rates of abstraction are off threefold on average, which passed. Its 12 other rates are off twentyfold, and their changes between like cases by 106%, which missed. The worst are its only two of transition metals: Ti(NMe2)4 with NH3 is ten million times too slow, for no known reason, and Fe(CO)4 with H2, which changes spin, 20,000 times too fast. Its 20 activation energies are off by 7 kJ/mol (42%), which missed. In that order CCSD(T), which lacks that Ti case, is off by 6%, 16%, elevenfold, eightfold and 21%. Four more cases have no calculated rate. Nearly all the rates are of silanes and germanes, and none is of Mo, W, Ru, Rh or Ir, nor of an exchange between centres, a silylation, an addition to an oxo or a transfer of O.", "In 47 random cases with a rate, most of them small, a separate search from other random starts gave one over ten times higher in 1 (2%), by 300,000 times, and over ten times lower in 2.", "DFT refines only the potential's lowest saddle for a stage, unless that fails. "], "molecules": {"MoCl4": {"spin": "triplet", "other_spins_over_it_kJ_mol": {"singlet, as one determinant that mixes spins (⟨S²⟩ is 1.00 in ωB97M-V), so the pure spin's gap can be twice this": {"ωB97M-V": 33.9, "PW6B95-D3(BJ)": 32.3, "PBE0-D3(BJ)": 35.2, "r²SCAN-D4": 42.2}}, "charges_e": ["Mo +0.61"], "dipole_D": 0.01, "symmetry_number": 12}, "SiH4": {"spin": "singlet", "reacting_bonds": ["Si–H 1.48 Å, order 0.96"], "charges_e": ["Si +0.29"], "dipole_D": 0.0, "symmetry_number": 12}, "MoH(SiH3)Cl4": {"spin": "singlet", "reacting_bonds": ["Mo–Si 2.53 Å, order 0.83", "Mo–H 1.63 Å, order 0.81"], "charges_e": ["Mo +0.58"], "dipole_D": 1.03, "symmetry_number": 1}}, "the_parted_bond_in_the_product": "Si–H 2.12 Å, order 0.10", "reaction_enthalpy_at_298_K_kJ_mol": {"ωB97M-V": 133.4, "PW6B95-D3(BJ)": 118.2, "PBE0-D3(BJ)": 117.3, "r²SCAN-D4": 112.3, "CCSD(T)": 108.8, "range": "24.6 kJ/mol, 21% of their mean size", "signs": "agree"}, "of_which_zero_point_kJ_mol": 9.5, "reaction_entropy_at_298_K_J_mol_K": -139.3, "ωB97M-V_reaction_free_energy_at_1_bar_kJ_mol": {"100 °C": 185.4, "200 °C": 199.1, "300 °C": 212.6, "400 °C": 225.9}, "paths": [{"whole_spin": "singlet", "tries": 192, "path": "The lowest found. A lower one may exist.", "stages": [{"saddle_between": "an intermediate with both the old and the new bonds and the product, by descents in DFT", "imaginary_mode_cm-1": "72i", "enthalpy_over_the_free_reactants_at_298_K_kJ_mol": {"ωB97M-V": 135.7, "PW6B95-D3(BJ)": 120.8, "PBE0-D3(BJ)": 121.0, "r²SCAN-D4": 117.5, "CCSD(T)": 113.4, "range": "22.3 kJ/mol, 18% of their mean size", "signs": "agree"}, "of_which_zero_point_kJ_mol": 9.1, "entropy_at_298_K_J_mol_K": -154.8, "parting": ["Si–H 1.88 Å, order 0.21"], "forming": ["Mo–Si 2.53 Å, order 0.80", "Mo–H 1.67 Å, order 0.69"], "other_bonds_between_the_two": ["Cl–Si 2.83 Å, order 0.12"], "charge_on_the_first_reactants_atoms_e": 0.02, "structure_Å": "Mo 0.00 0.00 0.00; Cl -1.26 -1.68 -0.71; Cl 1.67 0.97 1.26; Cl 1.49 0.11 -1.72; Cl -1.64 1.32 0.86; Si 1.15 -1.81 1.35; H 1.41 -1.51 2.77; H 2.43 -1.98 0.62; H 0.33 -3.04 1.25; H -0.23 -0.55 1.56"}]}, {"whole_spin": "triplet", "tries": 240, "path": "None was found, which doesn't show that the reaction is slow.", "lowest_complexes_found": [{"what": "the reactants' complex", "enthalpy_over_the_free_reactants_at_298_K_kJ_mol": {"ωB97M-V": -8.1, "PW6B95-D3(BJ)": -9.5, "PBE0-D3(BJ)": -11.0, "r²SCAN-D4": -6.0, "range": "5.0 kJ/mol, 58% of their mean size", "signs": "agree"}, "entropy_at_298_K_J_mol_K": -118.5, "parting": ["Si–H 1.51 Å, order 0.69"], "forming": ["Mo–Si 3.17 Å, order 0.19", "Mo–H 2.01 Å, order 0.23"], "charge_on_the_first_reactants_atoms_e": -0.07, "spin_on_them": 1.98}]}], "rates": {"whole_spin": "singlet", "caution": "Some of these results are doubtful; see the notes after them.", "°C": [100, 200, 300, 400], "log10_rate_constant_cm3_per_molecule_and_s": {"ωB97M-V": [-33.5, -29.2, -26.4, -24.4], "PW6B95-D3(BJ)": [-31.4, -27.6, -25.1, -23.3], "PBE0-D3(BJ)": [-31.4, -27.6, -25.1, -23.3], "r²SCAN-D4": [-30.9, -27.2, -24.7, -23.0], "CCSD(T)": [-30.3, -26.8, -24.4, -22.7], "range": [3.2, 2.4, 2.0, 1.7]}, "ωB97M-V_log10_chance_per_collision": [-24.1, -19.9, -17.1, -15.2], "ωB97M-V_limited_at_300_°C_by": "a saddle", "ωB97M-V_tunnelling_factor_at_the_highest_saddle": [1.0, 1.0, 1.0, 1.0], "notes_on_the_results": {"caution": ["The triplet path has no rate, and may lie lower, so the real rate may be far higher than the one given."]}}, "doubts": ["A single product has to lose its energy in collisions, so at a reactor's low pressure the rate can be far lower, or the product may fall apart in another way.", "Some of these results are doubtful; see the notes after them."], "notes_on_the_results": {"doubts": ["In ωB97X-D3(BJ) MoH(SiH3)Cl4 has a singlet form at least 20 kJ/mol lower, in which a new Cl–Si bond has formed, so it may not last.", "In DFT the singlet path stops at an intermediate, and the rest of the way wasn't followed, so a higher saddle may have been missed.", "The rate is the singlet path's, which the reactants in their lowest spins can reach only by a change of spin. That crossing wasn't calculated, and can make it far slower.", "The triplet path has no rate, and may lie lower, so the real rate may be far higher than the one given."]}, "run_times": ["search over shapes, conformers and spins, with the learned potential OrbMol-v2, 3 runs (5 to 10 atoms): 13 to 36 s each on 4 vCPUs (AMD EPYC, Intel Xeon).", "ωB97X-D3(BJ) relaxations and vibrations, and single points in four functionals, in PySCF (5 atoms): 1,090 s on 16 vCPUs (AMD EPYC).", "ωB97X-D3(BJ) relaxations and vibrations, and single points in four functionals, in PySCF (5 atoms): 24 s on 4 vCPUs (AMD EPYC).", "ωB97X-D3(BJ) relaxations and vibrations, and single points in four functionals, in PySCF (10 atoms): 1,315 s on 8 vCPUs (AMD EPYC).", "search for a reaction's path, with the learned potential OrbMol-v2, 4 runs (10 atoms): 181 to 507 s each on 16 vCPUs (AMD EPYC).", "ωB97X-D3(BJ) saddle search and vibrations, and single points in four functionals, in PySCF (10 atoms): 2,257 s on 8 vCPUs (AMD EPYC).", "CCSD(T) in a triple-zeta basis, and MP2 in that and a quadruple-zeta one, in PySCF, 3 runs (5 to 10 atoms): 1,057 to 1,210 s each on 16 vCPUs (AMD EPYC, Intel Xeon).", "ωB97X-D3(BJ) relaxation of a complex, its vibrations, and single points in four functionals, in PySCF (10 atoms): 1,477 s on 8 vCPUs (AMD EPYC).", "CCSD(T) in a triple-zeta basis, and MP2 in that and a quadruple-zeta one, in PySCF (5 atoms): 38 s on 4 vCPUs (AMD EPYC)."]}